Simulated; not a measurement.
{"material": "R-3m YOF(0001) on P-3m1 CaI₂(0001)", "family": "junctions of semiconductors and insulators", "design": {"substrate": "CaI2", "film": "YOF", "fit": 1}, "method": "One abrupt interface between two stoichiometric slabs in vacuum, at 0 K, with the film strained to the substrate. Indices are on the axes of each space group's standard setting. Each crystal was relaxed beforehand in r²SCAN+rVV10 in VASP. The learned potential PET-MAD ranked its faces and endings, and with D3 chose the arrangement, and but for magnetic metals and some other magnets set the film's thinning and inner displacements and each slab's far face, which DFT holds as they are. r²SCAN+rVV10 in our DFT code (PAW, 480 eV, dipole correction) relaxed up to 6 Å on each side of the interface, and the same atoms of each slab alone, for up to three pairs of endings. The values are those of the pair with the highest work of separation less the cost of its two cuts, which is the potential's less what the bare slabs gain in DFT. Band edges are those of the unstrained bulk crystals in HSE06, plus any spin–orbit shift from r²SCAN in VASP, lined up by the atoms' potentials in each slab's middle, and followed to the interface along any field there.", "check_against_measurements": {"summary": "The valence offsets were compared with published measurements on 103 pairs, whatever face was measured, and the conduction offsets on 40, many of them derived from measured gaps. They were 0.91 and 0.93 eV off (root mean square). Half of the valence offsets were within 0.38 eV, but 19 missed by over 1 eV, and the worst by 3.9 eV. Sorted afterwards, those with a face that is said to be made neutral by a partly filled plane, or with a warning of a field, did no better than predicting no change, and those with a gap of over 6 eV were about 1.2 eV off. The work and the dipole are unchecked. About a fifth of the library was added after this comparison: most of its magnets, ordered alloys and semimetals, every crystal of over 24 atoms, and those with Pr, Nd or a noble gas.", "properties": {"valence offset": {"bar": "missed, with a mean error in a change of 0.92 eV, against a bar of 0.35 and 1.76 for predicting no change", "least_change_taken_as_resolved": "0.95 eV"}, "conduction offset": {"bar": "missed, with a mean error in a change of 0.70 eV, against a bar of 0.35 and 1.42 for predicting no change", "least_change_taken_as_resolved": "0.95 eV"}}}, "known_limit": "Our DFT code often warns that a k-mesh, which is shifted off Γ, lacks the crystal's symmetry. For 107 bulk crystals with that warning, the HSE06 gaps were within 0.1 eV of VASP's. Its effect on the slabs is untested.", "warnings": ["Nothing tests how far the two crystals would react in time, or whether this interface could be grown. Other faces, endings or oxygen contents can give very different values."], "substrate": {"formula": "CaI2", "space_group": "P-3m1", "lattice_lengths_A": [4.473, 4.473, 6.988], "face": "(0001)", "cells_in_the_ending": 1, "outer_planes_before_relaxing": "I, Ca at 1.8 Å", "on_the_relaxed_bare_face": "each element's outermost atom lies at a depth of 0.0 Å for I and 1.8 Å for Ca", "hse06_gap_eV": 4.28, "r2scan_rvv10_gap_without_spin_orbit_coupling_eV": 3.91, "spin_orbit_coupling_included": true, "bare_ionisation_energy_eV": 6.77, "bare_electron_affinity_eV": 2.49}, "film": {"formula": "YOF", "space_group": "R-3m", "lattice_lengths_A": [3.786, 3.786, 18.832], "face": "(0001)", "cells_in_the_ending": 1, "outer_planes_before_relaxing": "F, Y at 1.0 Å, O at 1.6 Å", "on_the_relaxed_bare_face": "each element's outermost atom lies at a depth of 0.0 Å for F, 1.0 Å for Y and 1.5 Å for O", "note": "The lattice lengths are the unstrained crystal's, and the bare levels the strained film's.", "hse06_gap_eV": 6.66, "r2scan_rvv10_gap_without_spin_orbit_coupling_eV": 5.47, "spin_orbit_coupling_included": true, "bare_ionisation_energy_eV": 7.44, "bare_electron_affinity_eV": 0.78}, "fit": "4 cells of YOF(0001) on 3 of CaI₂(0001), with [11-20] along [1-100], in 52.0 Å² and 99 atoms; the film is strained by +2.3% and +2.3% in the plane and −2.0% along its normal", "values": {"valence_offset_eV": -0.51, "conduction_offset_eV": 1.87, "work_of_separation_J_per_m2": 0.19, "shortest_distance_across_A": 3.11, "interface_dipole_eV": 0.15, "alignment": "straddling (type I), with the lower conduction edge in CaI₂ and the higher valence edge in CaI₂"}, "standard_errors": {}, "definitions": {"valence_offset_eV": "The film's valence edge less the substrate's.", "conduction_offset_eV": "The film's conduction edge less the substrate's.", "work_of_separation_J_per_m2": "The energy to part the interface into two relaxed slabs, with the film still strained.", "shortest_distance_across_A": "The shortest distance between an atom of the substrate and one of the film.", "interface_dipole_eV": "How far joining raises the film's levels against the substrate's, from where a common vacuum level puts them."}, "search": ["the learned potential PET-MAD, with D3's dispersion, relaxed 32 placings, and has a work of separation of 0.21 J/m² for this one", "CaI₂ ends, before relaxing and in one cell of its face, in I, Ca at 1.8 Å", "YOF ends, before relaxing and in one cell of its face, in F, Y at 1.0 Å, O at 1.6 Å"], "other_endings": [], "bonding": "shortest distance across 3.11 Å (F–I, the film's atom first); contacts within 1.17 times their covalent radii and 0.7 Å of both atoms' shortest: none", "structure": {"cell_A": [[0.0, 7.747, 0.0], [-6.709, -3.873, 0.0], [0.0, 0.0, 51.2]], "symbols": "I Ca I I Ca I I Ca I I Ca I I Ca I I Ca I I Ca I I Ca I I Ca I F Y O O Y F F Y O O Y F F Y O O Y F F Y O O Y F F Y O O Y F F Y O O Y F F Y O O Y F F Y O O Y F F Y O O Y F F Y O O Y F F Y O O Y F F Y O O Y F", "substrate_atoms": 27, "positions_from_the_learned_potential_A": [[-2.24, 1.29, 6.81], [-4.48, -0.0, 8.57], [-4.47, 2.58, 10.35], [-2.24, 1.29, 13.82], [-4.47, -0.0, 15.6], [-4.47, 2.58, 17.37], [-2.24, 1.29, 20.8], [-4.48, -0.01, 22.57], [-4.47, 2.58, 24.37], [-4.47, 5.16, 6.81], [-0.0, 7.74, 8.57], [-0.0, 2.58, 10.35], [-4.47, -2.58, 13.82], [0.0, 0.0, 15.6], [0.0, 2.58, 17.37], [-4.46, 5.15, 20.81], [-6.7, 3.88, 22.57], [-6.7, -1.3, 24.37], [-0.0, 5.16, 6.81], [-2.24, 3.87, 8.57], [-2.24, -1.29, 10.35], [-6.71, 1.29, 13.82], [-2.24, 3.87, 15.6], [-2.24, 6.46, 17.37], [-6.7, 1.29, 20.81], [-2.22, 3.86, 22.57], [-2.22, 6.45, 24.27], [-1.19, 4.38, 44.39], [-2.31, 6.32, 43.38], [-3.42, 4.38, 42.84], [-2.31, 6.32, 41.16], [-3.43, 0.51, 40.62], [-1.19, 4.38, 39.61], [-0.07, 6.32, 38.24], [-1.19, 4.38, 37.23], [-2.31, 6.32, 36.71], [-1.19, 4.38, 34.99], [-2.31, 6.32, 34.46], [-3.42, 4.38, 33.46], [-2.31, 6.32, 32.06], [-3.43, 0.51, 31.05], [-1.19, 4.38, 30.52], [-0.06, 6.31, 28.83], [-1.18, 4.37, 28.3], [-2.31, 6.31, 27.36], [-1.19, 0.51, 44.39], [-2.31, 2.44, 43.38], [-3.42, 0.51, 42.84], [-2.31, 2.44, 41.16], [-3.43, 4.38, 40.62], [-1.19, 0.51, 39.61], [-0.07, 2.44, 38.24], [-1.19, 0.51, 37.23], [-2.31, 2.44, 36.71], [-1.19, 0.51, 34.99], [-2.31, 2.44, 34.46], [-3.42, 0.51, 33.46], [-2.3, 2.44, 32.06], [-3.43, 4.38, 31.05], [-1.19, 0.5, 30.51], [-0.06, 2.44, 28.85], [-1.18, 0.51, 28.3], [-2.28, 2.44, 27.26], [-4.54, 2.45, 44.39], [-5.66, 4.38, 43.38], [-0.07, 6.32, 42.84], [-5.66, 4.38, 41.16], [-0.07, 2.44, 40.62], [-4.54, 2.44, 39.61], [-3.42, 4.38, 38.24], [-4.54, 2.44, 37.23], [-5.66, 4.38, 36.71], [-4.54, 2.44, 34.99], [-5.66, 4.38, 34.46], [-0.07, 6.32, 33.46], [-5.67, 4.38, 32.06], [-0.07, 2.44, 31.06], [-4.54, 2.44, 30.52], [-3.43, 4.36, 28.83], [-4.54, 2.44, 28.28], [-5.68, 4.4, 27.26], [-4.54, -1.43, 44.39], [-5.66, 0.51, 43.38], [-0.07, 2.44, 42.84], [-5.66, 0.51, 41.16], [-0.07, 6.32, 40.62], [-4.54, -1.43, 39.61], [-3.42, 0.51, 38.24], [-4.54, -1.43, 37.23], [-5.66, 0.51, 36.71], [-4.54, -1.43, 34.99], [-5.66, 0.51, 34.46], [-0.07, 2.44, 33.46], [-5.66, 0.5, 32.06], [-0.07, 6.32, 31.05], [-4.54, -1.43, 30.52], [-3.43, 0.52, 28.83], [-4.55, -1.43, 28.3], [-5.67, 0.49, 27.26]], "relaxed_positions_A": [[-2.24, 1.29, 6.81], [-4.48, -0.0, 8.57], [-4.47, 2.58, 10.35], [-2.24, 1.29, 13.82], [-4.47, 0.0, 15.6], [-4.47, 2.58, 17.37], [-2.24, 1.29, 20.79], [-4.48, -0.0, 22.56], [-4.47, 2.58, 24.36], [-4.47, 5.16, 6.81], [-0.0, 7.74, 8.57], [-0.0, 2.58, 10.35], [-4.47, -2.58, 13.82], [0.0, 0.0, 15.6], [0.0, 2.58, 17.37], [-4.46, 5.16, 20.8], [-6.69, 3.88, 22.56], [-6.7, -1.3, 24.36], [-0.0, 5.16, 6.81], [-2.24, 3.87, 8.57], [-2.24, -1.29, 10.35], [-6.71, 1.29, 13.82], [-2.24, 3.87, 15.6], [-2.24, 6.46, 17.37], [-6.7, 1.29, 20.79], [-2.22, 3.86, 22.57], [-2.23, 6.46, 24.27], [-1.19, 4.38, 44.36], [-2.31, 6.31, 43.35], [-3.42, 4.38, 42.81], [-2.31, 6.32, 41.13], [-3.43, 0.51, 40.6], [-1.19, 4.38, 39.58], [-0.07, 6.32, 38.21], [-1.19, 4.38, 37.21], [-2.31, 6.32, 36.68], [-1.19, 4.38, 34.96], [-2.31, 6.32, 34.44], [-3.42, 4.38, 33.43], [-2.31, 6.32, 32.06], [-3.43, 0.51, 31.05], [-1.19, 4.38, 30.52], [-0.06, 6.32, 28.83], [-1.19, 4.37, 28.31], [-2.31, 6.31, 27.37], [-1.19, 0.51, 44.36], [-2.31, 2.44, 43.35], [-3.42, 0.51, 42.81], [-2.31, 2.44, 41.13], [-3.43, 4.38, 40.6], [-1.19, 0.51, 39.58], [-0.07, 2.44, 38.21], [-1.19, 0.51, 37.21], [-2.31, 2.44, 36.68], [-1.19, 0.5, 34.96], [-2.31, 2.44, 34.44], [-3.42, 0.51, 33.43], [-2.3, 2.44, 32.06], [-3.43, 4.38, 31.05], [-1.19, 0.5, 30.52], [-0.07, 2.44, 28.85], [-1.18, 0.51, 28.31], [-2.28, 2.44, 27.28], [-4.54, 2.45, 44.36], [-5.66, 4.38, 43.35], [-0.07, 6.32, 42.81], [-5.66, 4.38, 41.13], [-0.07, 2.44, 40.6], [-4.54, 2.44, 39.58], [-3.43, 4.38, 38.21], [-4.54, 2.44, 37.21], [-5.66, 4.38, 36.68], [-4.54, 2.44, 34.96], [-5.66, 4.38, 34.44], [-0.07, 6.32, 33.43], [-5.66, 4.38, 32.06], [-0.07, 2.44, 31.06], [-4.54, 2.44, 30.52], [-3.43, 4.37, 28.83], [-4.54, 2.44, 28.29], [-5.67, 4.39, 27.28], [-4.54, -1.43, 44.36], [-5.66, 0.5, 43.35], [-0.07, 2.44, 42.81], [-5.66, 0.5, 41.13], [-0.07, 6.32, 40.6], [-4.54, -1.43, 39.58], [-3.43, 0.51, 38.21], [-4.54, -1.43, 37.21], [-5.66, 0.51, 36.68], [-4.54, -1.43, 34.96], [-5.66, 0.51, 34.44], [-0.07, 2.44, 33.43], [-5.66, 0.5, 32.06], [-0.07, 6.32, 31.05], [-4.54, -1.43, 30.52], [-3.43, 0.52, 28.83], [-4.55, -1.43, 28.31], [-5.66, 0.5, 27.28]], "largest_force_eV_per_A": 0.033}, "run_times": ["structure search with the learned potential PET-MAD and D3 (99 atoms): 114 s on 16 vCPUs (AMD EPYC).", "r²SCAN+rVV10 potentials and edges of a bulk crystal in our DFT code, 2 runs (3 to 6 atoms): 3 to 11 s each on 16 vCPUs (AMD EPYC).", "HSE06 band edges of a bulk crystal in our DFT code, 2 runs (3 to 6 atoms): 5 to 9 s each on 16 vCPUs (AMD EPYC).", "r²SCAN+rVV10 relaxation of a slab in our DFT code, 3 runs (27 to 99 atoms): 22 to 359 s each on 16 vCPUs (AMD EPYC, Intel Xeon).", "r²SCAN+rVV10 single point of a slab in our DFT code, 3 runs (27 to 99 atoms): 13 to 214 s each on 16 vCPUs (AMD EPYC, Intel Xeon)."]}